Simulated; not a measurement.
{"series": "Adsorption of the fluoromethanes on hydroxylated bixbyite Y₂O₃(111), with 3.1 bridging OH per nm²", "what_changes": "the number of F", "about": "These values are gathered from the members' own records, and the series may have further members that aren't given here. A pair of members is compared in the methods that have both. The methods disagree on it if two put it in opposite orders, each by more than any stated margin, and it's otherwise too close to tell if one is within that margin. Signs are counted likewise. A percentage is null where the mean size is within the margin. Agreement between methods doesn't show that they're right.", "quantities": [{"quantity": "adsorption energy, in eV", "methods_and_checks": ["Plane-wave PAW DFT, with one adsorbate in a periodic slab's cell. A learned potential proposed the poses, r²SCAN+rVV10 relaxed the best, and the other functionals took its lowest structure, which they relaxed again on metals and left as it was elsewhere, so another form may be lower in them. Each value is for the lowest structure found in which the adsorbate stays whole, counted from the clean slab and the free adsorbate, and is negative for binding. A member that reacted in every start, or in effect in its lowest structure, is missing. Reactions weren't searched for and no barrier was calculated, so a member with no remark on a lower product may be only metastable too. Members can also differ in their cell, as each one's coverage shows, and unlike surfaces in their slab's thickness and in how fully they're ended."], "members": [{"member": "CH4", "note": "0.5 per nm²; no bond to the surface; its class is unchecked against measurements", "r²SCAN+rVV10": -0.31, "rev-vdW-DF2": -0.24, "RPBE-D3": -0.33, "HSE06-D3": -0.34, "ωB97M-V": -0.32}, {"member": "CHF3", "note": "0.5 per nm²; F bonded to the surface's Y at 2.73 Å; its class is unchecked against measurements", "r²SCAN+rVV10": -0.59, "rev-vdW-DF2": -0.46, "RPBE-D3": -0.41, "HSE06-D3": -0.52, "ωB97M-V": -0.59}, {"member": "CF4", "note": "0.5 per nm²; F bonded to the surface's Y at 2.84 Å; its class is unchecked against measurements", "r²SCAN+rVV10": -0.4, "rev-vdW-DF2": -0.24, "RPBE-D3": -0.11, "HSE06-D3": -0.28, "ωB97M-V": -0.37}], "agreement": {"margin": 0.05, "all methods": {"on_each_member's_sign": {"agree": 3, "disagree": 0}, "on_each_pair's_order": {"agree": 2, "disagree": 1}}, "rev-vdW-DF2 against r²SCAN+rVV10": {"on_each_member's_sign": {"agree": 3, "disagree": 0}, "on_each_pair's_order": {"agree": 2, "disagree": 0, "too_close_to_tell": 1}, "mean_difference": 0.12, "mean_absolute_difference_as_percent_of_the_mean_size": 27.7, "mean_absolute_difference_in_changes_between_members_as_percent_of_their_mean_size": 32.1}, "RPBE-D3 against r²SCAN+rVV10": {"on_each_member's_sign": {"agree": 3, "disagree": 0}, "on_each_pair's_order": {"agree": 2, "disagree": 1}, "mean_difference": 0.15, "mean_absolute_difference_as_percent_of_the_mean_size": 37.7, "mean_absolute_difference_in_changes_between_members_as_percent_of_their_mean_size": 110.7}, "HSE06-D3 against r²SCAN+rVV10": {"on_each_member's_sign": {"agree": 3, "disagree": 0}, "on_each_pair's_order": {"agree": 2, "disagree": 1}, "mean_difference": 0.0533, "mean_absolute_difference_as_percent_of_the_mean_size": 16.9, "mean_absolute_difference_in_changes_between_members_as_percent_of_their_mean_size": 53.6}, "ωB97M-V against r²SCAN+rVV10": {"on_each_member's_sign": {"agree": 3, "disagree": 0}, "on_each_pair's_order": {"agree": 2, "disagree": 0, "too_close_to_tell": 1}, "mean_difference": 0.00667, "mean_absolute_difference_as_percent_of_the_mean_size": 3.1, "mean_absolute_difference_in_changes_between_members_as_percent_of_their_mean_size": 14.3}}}]}